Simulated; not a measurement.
{"series": "Pairs of Si on a site of As with a defect on a site of As in zinc-blende GaAs, at the charge -2", "what_changes": "the partner", "about": "These values are gathered from the members' own records, and the series may have further members that aren't given here. A pair of members is compared in the methods that have both. The methods disagree on it if two put it in opposite orders, each by more than any stated margin, and it's otherwise too close to tell if one is within that margin. Signs are counted likewise. A percentage is null where the mean size is within the margin. Agreement between methods doesn't show that they're right.", "quantities": [{"quantity": "the relaxation volume with the Fermi level tied to the valence band's edge, in Å³", "methods_and_checks": ["Plane-wave PAW DFT, from supercells' stresses, with each method on its own lattice. Against measurements, and as a share of their mean size, HSE06 missed the volumes of 12 dopants in Si, Ge, GaAs and diamond by 20% on average, the pressure shifts of 16 levels in Si, Ge, GaAs and InP by 19%, and the traceless dipoles of 6 defects in Si and diamond by 26%, with every clear sign right. Most of those levels' shifts are largely the band's own. No other host was checked, and so no oxide or nitride."], "members": [{"member": "Si on a site of As", "note": "In the search this pair lay above its separated parts at every Fermi level, so it isn't bound, and would last only while they can't move.", "HSE06": -0.4, "DD-r²SCAN": -0.5, "r²SCAN": -1.1}, {"member": "a vacancy of As", "note": "In the search this pair lay above its separated parts at every Fermi level, so it isn't bound, and would last only while they can't move.", "HSE06": -26.3, "DD-r²SCAN": -25.7, "r²SCAN": -26.3}], "agreement": {"margin": 0.7, "all methods": {"on_each_member's_sign": {"agree": 1, "disagree": 0, "too_close_to_tell": 1}, "on_each_pair's_order": {"agree": 1, "disagree": 0}}, "DD-r²SCAN against HSE06": {"on_each_member's_sign": {"agree": 1, "disagree": 0, "too_close_to_tell": 1}, "on_each_pair's_order": {"agree": 1, "disagree": 0}, "mean_difference": 0.25, "mean_absolute_difference_as_percent_of_the_mean_size": 2.6, "mean_absolute_difference_in_changes_between_members_as_percent_of_their_mean_size": 2.7}, "r²SCAN against HSE06": {"on_each_member's_sign": {"agree": 1, "disagree": 0, "too_close_to_tell": 1}, "on_each_pair's_order": {"agree": 1, "disagree": 0}, "mean_difference": -0.35, "mean_absolute_difference_as_percent_of_the_mean_size": 2.6, "mean_absolute_difference_in_changes_between_members_as_percent_of_their_mean_size": 2.7}}}]}